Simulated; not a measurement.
{"subject": "Diffusion of the N vacancy along the (11-21) twin boundary of TaN (WC type)", "series": ["Vacancies, alone or with a guest, diffusing along the (11-21) twin boundary of TaN (WC type), in which the moving element changes", "Diffusion of the N vacancy along grain boundaries of TaN (WC type), in which the boundary changes"], "method": "Plane-wave PAW r²SCAN, at a cutoff of 510 eV, with no spin–orbit coupling, zero-point energy, tunnelling or entropy. The periodic cell has 176 sites and one defect, 8.2 Å from its images. Its size is fixed, as are the atoms at its second boundary, 14.7 Å away. The perfect crystal's cell has 128 sites, and meshes that are about as dense. A learned potential proposed the defect's forms and the hops between them, some of several atoms at once, within about 4.5 Å of the boundary. An optimiser of ours then relaxed on r²SCAN's forces the forms that might be lowest, and the forms and saddles of the lowest routes, aiming at 0.03 eV/Å, on 6 k-points and with a Gaussian smearing of 0.25 eV. Those runs had no spin. Hops in which atoms pass from site to site in a ring round the cell were left out. Each relaxed hop was traced from end to end, in steps that move no atom by more than about 1 Å, so a short one may have no points but its ends and its top. No frequencies were calculated. Each energy is a single point on 31 k-points, with a search for lower electronic states, extrapolated from a smearing of 0.15 eV. There the program solves a few k-points and interpolates to the rest, and the search's trials take a coarser mesh. The other methods are such single points on r²SCAN's deciding structures, on 31 k-points, scaled to their own volume of TaN: PBEsol (480 eV, lengths × 0.9954) and RPBE (480 eV, lengths × 1.0098). Lengths, charges and moments are r²SCAN's. A route is a chain of hops that carries the defect on without end, at least partly along the named direction, and its migration barrier is its highest point over that defect's lowest form. Of the host's atoms only N was sent from site to site, so forms and routes with antisites weren't sought, though any that turned up count. They could raise or lower the barrier. The clean boundary has the crystal's composition, and a strongly bound defect may mean that a real one doesn't. Each migration barrier counts from the lowest state in its own cell, so where the boundary binds the mover it can have a higher one than the crystal and still carry more.", "known_errors": "In random cases without a gap, a second search, twice as hard and on another potential, changed the easiest direction's value by 0.03 eV on average (2% of the mean value), and by over 0.1 eV in 4 of 32, and the other direction's by 0.02 eV on average (1% of the mean value), and by over 0.1 eV in 3 of 32. In tests, mostly of metals' grain boundaries, a new search in a cell of about twice the area changed the easiest direction's value by 0.15 eV on average (8% of the mean value), and by over 0.1 eV in 7 of 12, and the other direction's by 0.13 eV on average (6% of the mean value), and by over 0.1 eV in 3 of 11. One ordered boundary or interface at 0 K isn't a real one, which is more disordered and has many routes.", "lab_check": "Too few measurements could be compared to pass or fail our migration barriers in conducting compounds. The mean error of r²SCAN was 1.56 eV for 3 loosely measured activation energies of guests in films of TiN (205% of their size, with all of ours too high). Such measurements disagree widely, and a film may have open gaps between its grains.", "clean_boundary": {"method": "r²SCAN", "crystal": "WC type", "disorientation_deg": 78.97, "energy_J_m2": 2.446, "excess_volume_A": 0.28, "roomiest_hole_radius_A": 1.85, "roomiest_hole_radius_in_the_bulk_A": 1.84, "repeat_in_coincidence_cells": 1, "found_by": "A search of 649 trials on interatomic potentials, ranked by the learned PET-MAD, varied the grains' slide, the boundary's number of atoms and its repeat, at the crystal's composition. r²SCAN relaxed the lowest candidates, and this is the lowest of those that ended soundly, or the simplest that ties with it."}, "in_the_perfect_crystal": [{"defect": "the N vacancy", "searched": {"PET-MAD": {"starts": 5, "forms": 2, "paths": 7}, "r²SCAN": {"forms": 2, "paths": 1}}, "forms": [{"form": "A", "emptiest_N_site_before_it_was_emptied": {"neighbours_A": {"Ta": [2.23, 2.23, 2.23, 2.23, 2.23, 2.23]}, "next_atom_beyond_those_A": 2.88, "Voronoi_volume_A3": 10.8}, "nearest_atom_to_that_site_now_A": 2.24, "over_the_lowest_form_eV": {"r²SCAN": 0.0}}, {"form": "B", "emptiest_N_site_before_it_was_emptied": {"neighbours_A": {"Ta": [2.23, 2.23, 2.23, 2.23, 2.23, 2.23]}, "next_atom_beyond_those_A": 2.88, "Voronoi_volume_A3": 10.8}, "nearest_atom_to_that_site_now_A": 2.21, "host_atoms_well_off_their_sites": 1, "over_the_lowest_form_eV": {"r²SCAN": 6.83}}], "main_hops": [{"hop": 1, "between_forms": ["A", "A"], "atoms_that_move_A": [["N", 2.92]], "N_at_the_top": {"neighbours_A": {"Ta": [2.04, 2.04, 2.23, 2.24, 2.45, 2.45], "N": [2.24]}, "next_atom_beyond_those_A": 3.07, "Voronoi_volume_A3": 11.2, "Bader_charge_e": -1.74}, "top_over_its_two_ends_eV": {"r²SCAN": [4.31, 4.31]}, "top_over_the_lowest_form_eV": {"r²SCAN": 4.31}}], "lowest_route_in_any_direction": {"hops_in_a_repeat": 1, "repeat_A": 2.94, "highest_hop": 1, "migration_barrier_eV": {"r²SCAN": 4.31, "PBEsol": 3.9, "RPBE": 3.77}}}], "at_the_boundary": [{"defect": "the N vacancy", "searched": {"PET-MAD": {"starts": 20, "forms": 7, "paths": 34}, "r²SCAN": {"forms": 6, "paths": 3}}, "forms": [{"form": "A", "emptiest_N_site_before_it_was_emptied": {"height_A": 0.0, "neighbours_A": {"Ta": [2.11, 2.11, 2.39, 2.39, 2.4, 2.4]}, "next_atom_beyond_those_A": 2.88, "Voronoi_volume_A3": 11.7}, "nearest_atom_to_that_site_now_A": 1.99, "over_the_lowest_form_eV": {"r²SCAN": 0.0}}, {"form": "B", "emptiest_N_site_before_it_was_emptied": {"height_A": 1.52, "neighbours_A": {"Ta": [2.14, 2.17, 2.21, 2.23, 2.24]}, "next_atom_beyond_those_A": 2.8, "Voronoi_volume_A3": 11.6}, "nearest_atom_to_that_site_now_A": 2.15, "over_the_lowest_form_eV": {"r²SCAN": 0.01}}, {"form": "C", "emptiest_N_site_before_it_was_emptied": {"height_A": 4.07, "neighbours_A": {"Ta": [2.22, 2.22, 2.22, 2.23, 2.24, 2.25]}, "next_atom_beyond_those_A": 2.88, "Voronoi_volume_A3": 10.8}, "nearest_atom_to_that_site_now_A": 2.22, "over_the_lowest_form_eV": {"r²SCAN": 1.16}}, {"form": "D", "emptiest_N_site_before_it_was_emptied": {"height_A": 2.75, "neighbours_A": {"Ta": [2.2, 2.23, 2.23, 2.23, 2.23, 2.23]}, "next_atom_beyond_those_A": 2.8, "Voronoi_volume_A3": 10.8}, "nearest_atom_to_that_site_now_A": 2.24, "over_the_lowest_form_eV": {"r²SCAN": 1.36}}, {"form": "E", "emptiest_N_site_before_it_was_emptied": {"height_A": 1.52, "neighbours_A": {"Ta": [2.14, 2.17, 2.21, 2.23, 2.24]}, "next_atom_beyond_those_A": 2.8, "Voronoi_volume_A3": 11.6}, "nearest_atom_to_that_site_now_A": 1.87, "host_atoms_well_off_their_sites": 2, "over_the_lowest_form_eV": {"r²SCAN": 5.11}}, {"form": "F", "emptiest_N_site_before_it_was_emptied": {"height_A": 4.07, "neighbours_A": {"Ta": [2.22, 2.22, 2.22, 2.23, 2.24, 2.25]}, "next_atom_beyond_those_A": 2.88, "Voronoi_volume_A3": 10.8}, "nearest_atom_to_that_site_now_A": 2.18, "host_atoms_well_off_their_sites": 1, "over_the_lowest_form_eV": {"r²SCAN": 5.82}}], "main_hops": [{"hop": 1, "between_forms": ["B", "A"], "atoms_that_move_A": [["N", 2.76]], "N_at_the_top": {"height_A": 0.76, "neighbours_A": {"Ta": [2.02, 2.04, 2.12, 2.32, 2.61], "N": [2.39]}, "next_atom_beyond_those_A": 2.94, "Voronoi_volume_A3": 12.2, "Bader_charge_e": -1.62}, "top_over_its_two_ends_eV": {"r²SCAN": [3.13, 3.14]}, "top_over_the_lowest_form_eV": {"r²SCAN": 3.14}}, {"hop": 2, "between_forms": ["B", "B"], "atoms_that_move_A": [["N", 3.05]], "N_at_the_top": {"height_A": 0.04, "neighbours_A": {"Ta": [2.12, 2.14, 2.32, 2.35, 2.66], "N": [2.55]}, "next_atom_beyond_those_A": 2.83, "Voronoi_volume_A3": 13.1, "Bader_charge_e": -1.54}, "top_over_its_two_ends_eV": {"r²SCAN": [3.23, 3.23]}, "top_over_the_lowest_form_eV": {"r²SCAN": 3.24}}, {"hop": 3, "between_forms": ["B", "A"], "atoms_that_move_A": [["N", 3.03]], "N_at_the_top": {"height_A": 0.73, "neighbours_A": {"Ta": [1.85, 1.92, 1.93]}, "next_atom_beyond_those_A": 2.7, "Voronoi_volume_A3": 13.4, "Bader_charge_e": -1.58}, "top_over_its_two_ends_eV": {"r²SCAN": [3.59, 3.6]}, "top_over_the_lowest_form_eV": {"r²SCAN": 3.6}}], "lowest_route_along_[1-100]": {"hops_in_a_repeat": 3, "repeat_A": {"[1-100]": 5.09, "[11-2-6]": 0.0}, "highest_hop": 2, "migration_barrier_eV": {"r²SCAN": 3.24, "PBEsol": 3.03, "RPBE": 2.91}}, "lowest_route_along_[11-2-6]": {"hops_in_a_repeat": 2, "repeat_A": {"[1-100]": 2.54, "[11-2-6]": 3.24}, "highest_hop": 3, "migration_barrier_eV": {"r²SCAN": 3.6, "PBEsol": 3.7, "RPBE": 3.16}}}], "result": {"in the perfect crystal": {"migration_barrier_eV": {"r²SCAN": 4.31, "PBEsol": 3.9, "RPBE": 3.77}}, "along [1-100]": {"migration_barrier_eV": {"r²SCAN": 3.24, "PBEsol": 3.03, "RPBE": 2.91}}, "along [11-2-6]": {"migration_barrier_eV": {"r²SCAN": 3.6, "PBEsol": 3.7, "RPBE": 3.16}}, "segregation_energy_eV_negative_if_bound": {"r²SCAN": -1.47, "PBEsol": -1.53, "RPBE": -1.38}, "easiest_top_over_the_lowest_state_in_the_perfect_crystal_eV": {"r²SCAN": 1.77, "PBEsol": 1.5, "RPBE": 1.52}, "easiest_direction_less_the_perfect_crystal_eV": {"r²SCAN": -1.07, "PBEsol": -0.87, "RPBE": -0.86}, "agreement": "The methods agree on the sign. In r²SCAN, PBEsol and RPBE the migration barrier is lower along the boundary. They span 0.21 eV, or 20% of the largest.", "with_the_segregation_energy_counted": {"about": "That difference plus the segregation energy is the change in the activation energy of the flux that this defect carries, while it's dilute and in equilibrium with the perfect crystal. A strongly bound one soon fills its sites, and then gains less. Another defect may carry more.", "easiest_direction_less_the_perfect_crystal_eV": {"r²SCAN": -2.54, "PBEsol": -2.4, "RPBE": -2.24}, "agreement": "The methods agree on the sign. In r²SCAN, PBEsol and RPBE that flux has a lower activation energy along the boundary. They span 0.30 eV, or 12% of the largest."}, "log10_rates": {"about": "The common logarithm of (kT/h) exp(−E/kT), per second, with that migration barrier as E. The prefactor is assumed, and entropies and correlation are left out, so it may be off by a few powers of ten. It's for a defect that is already there.", "at_100_C": {"easiest direction": {"r²SCAN": -30.9, "PBEsol": -28.0, "RPBE": -26.4, "spread": 4.5}, "perfect crystal": {"r²SCAN": -45.3, "PBEsol": -39.8, "RPBE": -38.0, "spread": 7.3}}, "at_400_C": {"easiest direction": {"r²SCAN": -11.1, "PBEsol": -9.5, "RPBE": -8.6, "spread": 2.5}, "perfect crystal": {"r²SCAN": -19.1, "PBEsol": -16.1, "RPBE": -15.1, "spread": 4.0}}}}, "structures": {"of": "the N vacancy, at the boundary, relaxed in r²SCAN", "cell_A": [[5.0862, 6.4738, 0.0], [-5.0862, 6.4738, 0.0], [0.0, 0.0, 29.3503]], "boundary_at_z_A": 14.68, "symbols": "Ta Ta Ta Ta Ta Ta Ta Ta N N N N N N N N N N N N Ta Ta Ta Ta Ta Ta Ta Ta Ta Ta Ta Ta Ta Ta Ta Ta Ta Ta Ta Ta Ta Ta Ta Ta Ta Ta Ta Ta Ta Ta Ta Ta Ta Ta Ta Ta Ta Ta Ta Ta Ta Ta Ta Ta Ta Ta Ta Ta Ta Ta Ta Ta Ta Ta Ta Ta Ta Ta Ta Ta Ta Ta Ta Ta Ta Ta Ta Ta Ta Ta Ta Ta Ta Ta Ta Ta Ta Ta Ta Ta N N N N N N N N N N N N N N N N N N N N N N N N N N N N N N N N N N N N N N N N N N N N N N N N N N N N N N N N N N N N N N N N N N N N N N N N N N N", "lowest_form_A": [[1.46, 3.14, 0.83], [-1.46, 3.14, 28.52], [-1.08, 6.38, 0.83], [-4.0, 6.38, 28.52], [4.0, 6.38, 0.83], [1.08, 6.38, 28.52], [1.46, 9.62, 0.83], [-1.46, 9.62, 28.52], [0.0, 4.42, 0.0], [-0.19, 1.8, 1.52], [0.19, 1.8, 27.83], [-2.54, 7.65, 0.0], [-2.73, 5.04, 1.52], [-2.36, 5.04, 27.83], [2.54, 7.65, 0.0], [2.36, 5.04, 1.52], [2.73, 5.04, 27.83], [-0.0, 10.89, 0.0], [-0.19, 8.28, 1.52], [0.19, 8.28, 27.83], [-1.04, 3.8, 2.08], [1.51, 4.48, 3.41], [-1.04, 5.14, 4.72], [-1.05, 2.57, 6.03], [1.49, 3.24, 7.34], [-1.06, 3.9, 8.65], [-1.06, 1.33, 9.95], [1.47, 2.0, 11.29], [-1.12, 2.68, 12.54], [1.36, 3.3, 13.93], [-1.36, 3.3, 15.42], [1.12, 2.68, 16.81], [-1.47, 2.0, 18.06], [1.06, 1.33, 19.4], [1.06, 3.9, 20.7], [-1.49, 3.24, 22.01], [1.05, 2.57, 23.32], [1.04, 5.14, 24.63], [-1.51, 4.48, 25.94], [1.04, 3.8, 27.27], [-3.58, 7.04, 2.08], [-1.03, 7.72, 3.41], [-3.58, 8.38, 4.72], [-3.59, 5.81, 6.03], [-1.05, 6.47, 7.34], [-3.6, 7.14, 8.65], [-3.61, 4.57, 9.96], [-1.07, 5.23, 11.26], [-3.62, 5.92, 12.61], [-1.1, 6.56, 13.86], [-3.95, 6.62, 15.51], [-1.47, 5.9, 16.75], [-4.02, 5.23, 18.07], [-1.48, 4.57, 19.39], [-1.48, 7.14, 20.7], [-4.03, 6.47, 22.01], [-1.5, 5.81, 23.32], [-1.5, 8.38, 24.63], [-4.05, 7.72, 25.94], [-1.51, 7.04, 27.27], [1.51, 7.04, 2.08], [4.05, 7.72, 3.41], [1.5, 8.38, 4.72], [1.5, 5.81, 6.03], [4.03, 6.47, 7.34], [1.48, 7.14, 8.65], [1.48, 4.57, 9.96], [4.02, 5.23, 11.28], [1.47, 5.89, 12.6], [3.95, 6.62, 13.84], [1.1, 6.56, 15.5], [3.62, 5.92, 16.74], [1.07, 5.24, 18.09], [3.61, 4.57, 19.39], [3.6, 7.14, 20.7], [1.05, 6.48, 22.01], [3.59, 5.81, 23.32], [3.58, 8.38, 24.63], [1.03, 7.72, 25.94], [3.58, 7.04, 27.27], [-1.04, 10.27, 2.08], [1.51, 10.95, 3.41], [-1.04, 11.61, 4.72], [-1.05, 9.04, 6.03], [1.49, 9.71, 7.34], [-1.06, 10.38, 8.65], [-1.07, 7.81, 9.96], [1.46, 8.46, 11.26], [-1.09, 9.15, 12.62], [1.44, 9.81, 13.84], [-1.43, 9.81, 15.51], [1.09, 9.15, 16.74], [-1.46, 8.47, 18.09], [1.07, 7.81, 19.39], [1.06, 10.38, 20.7], [-1.49, 9.71, 22.01], [1.05, 9.04, 23.32], [1.04, 11.62, 24.63], [-1.51, 10.96, 25.94], [1.04, 10.27, 27.27], [-0.19, 5.76, 2.75], [-0.19, 3.19, 4.07], [-0.2, 0.62, 5.38], [-0.2, 4.52, 6.68], [-0.21, 1.95, 7.99], [-0.22, 5.86, 9.3], [-0.21, 3.29, 10.59], [-0.24, 0.72, 11.93], [-0.24, 4.65, 13.16], [0.24, 4.66, 16.19], [0.24, 0.72, 17.42], [0.21, 3.29, 18.76], [0.22, 5.86, 20.05], [0.21, 1.95, 21.36], [0.2, 4.53, 22.67], [0.2, 0.62, 23.98], [0.19, 3.19, 25.28], [0.19, 5.76, 26.6], [-2.74, 8.99, 2.75], [-2.74, 6.42, 4.07], [-2.74, 3.85, 5.38], [-2.74, 7.76, 6.69], [-2.75, 5.19, 8.0], [-2.76, 9.1, 9.31], [-2.77, 6.53, 10.62], [-2.79, 3.97, 11.92], [-2.8, 7.9, 13.22], [-2.54, 5.28, 14.67], [-2.29, 7.91, 16.23], [-2.31, 3.95, 17.4], [-2.32, 6.52, 18.74], [-2.33, 9.1, 20.05], [-2.33, 5.19, 21.36], [-2.34, 7.76, 22.67], [-2.35, 3.85, 23.97], [-2.35, 6.42, 25.28], [-2.35, 8.99, 26.6], [2.35, 8.99, 2.75], [2.35, 6.42, 4.07], [2.35, 3.85, 5.38], [2.34, 7.76, 6.68], [2.34, 5.19, 8.0], [2.33, 9.1, 9.3], [2.32, 6.52, 10.61], [2.31, 3.95, 11.96], [2.29, 7.91, 13.13], [2.54, 5.28, 14.68], [2.8, 7.9, 16.13], [2.79, 3.97, 17.43], [2.77, 6.53, 18.73], [2.76, 9.1, 20.04], [2.75, 5.19, 21.36], [2.75, 7.76, 22.66], [2.74, 3.85, 23.97], [2.74, 6.42, 25.28], [2.74, 8.99, 26.6], [-0.19, 12.23, 2.75], [-0.19, 9.66, 4.07], [-0.2, 7.09, 5.38], [-0.2, 11.0, 6.69], [-0.21, 8.42, 8.0], [-0.22, 12.33, 9.31], [-0.23, 9.76, 10.61], [-0.23, 7.19, 11.93], [-0.22, 11.14, 13.16], [0.0, 8.52, 14.68], [0.22, 11.14, 16.19], [0.23, 7.19, 17.42], [0.23, 9.76, 18.74], [0.22, 12.33, 20.05], [0.21, 8.43, 21.35], [0.2, 11.0, 22.66], [0.2, 7.09, 23.97], [0.19, 9.66, 25.28], [0.19, 12.23, 26.6]], "top_of_the_easiest_route_A": [[1.46, 3.14, 0.83], [-1.46, 3.14, 28.52], [-1.08, 6.38, 0.83], [-4.0, 6.38, 28.52], [4.0, 6.38, 0.83], [1.08, 6.38, 28.52], [1.46, 9.62, 0.83], [-1.46, 9.62, 28.52], [0.0, 4.42, 0.0], [-0.19, 1.8, 1.52], [0.19, 1.8, 27.83], [-2.54, 7.65, 0.0], [-2.73, 5.04, 1.52], [-2.36, 5.04, 27.83], [2.54, 7.65, 0.0], [2.36, 5.04, 1.52], [2.73, 5.04, 27.83], [0.0, 10.89, 0.0], [-0.19, 8.28, 1.52], [0.19, 8.28, 27.83], [-1.03, 3.8, 2.08], [1.52, 4.48, 3.41], [-1.02, 5.14, 4.72], [-1.02, 2.56, 6.03], [1.52, 3.23, 7.34], [-1.03, 3.89, 8.65], [-1.02, 1.32, 9.96], [1.52, 1.99, 11.28], [-1.03, 2.65, 12.59], [1.44, 3.36, 13.88], [-1.42, 3.37, 15.49], [1.02, 2.66, 16.77], [-1.51, 2.02, 18.08], [1.02, 1.34, 19.4], [1.02, 3.91, 20.7], [-1.52, 3.25, 22.01], [1.02, 2.58, 23.32], [1.02, 5.14, 24.63], [-1.52, 4.48, 25.94], [1.03, 3.8, 27.27], [-3.58, 7.04, 2.08], [-1.02, 7.71, 3.41], [-3.57, 8.37, 4.72], [-3.57, 5.8, 6.03], [-1.02, 6.46, 7.34], [-3.57, 7.13, 8.65], [-3.57, 4.55, 9.96], [-1.03, 5.23, 11.25], [-3.55, 5.89, 12.59], [-1.11, 6.59, 13.89], [-4.01, 6.58, 15.52], [-1.49, 5.92, 16.76], [-4.06, 5.24, 18.09], [-1.51, 4.58, 19.38], [-1.52, 7.15, 20.7], [-4.06, 6.48, 22.01], [-1.52, 5.81, 23.32], [-1.52, 8.38, 24.63], [-4.06, 7.72, 25.94], [-1.51, 7.04, 27.27], [1.51, 7.04, 2.08], [4.06, 7.71, 3.41], [1.52, 8.37, 4.72], [1.52, 5.8, 6.03], [4.06, 6.46, 7.34], [1.52, 7.13, 8.65], [1.51, 4.56, 9.97], [4.07, 5.22, 11.26], [1.47, 5.86, 12.59], [4.05, 6.55, 13.83], [1.15, 6.68, 15.38], [3.56, 5.93, 16.76], [1.02, 5.25, 18.08], [3.56, 4.58, 19.39], [3.57, 7.15, 20.7], [1.02, 6.48, 22.01], [3.57, 5.81, 23.32], [3.57, 8.38, 24.63], [1.02, 7.72, 25.94], [3.57, 7.04, 27.27], [-1.03, 10.27, 2.08], [1.52, 10.95, 3.41], [-1.02, 11.61, 4.72], [-1.02, 9.04, 6.03], [1.52, 9.7, 7.34], [-1.03, 10.37, 8.65], [-1.02, 7.8, 9.96], [1.51, 8.45, 11.28], [-1.04, 9.13, 12.6], [1.48, 9.8, 13.85], [-1.47, 9.82, 15.51], [1.05, 9.16, 16.77], [-1.52, 8.48, 18.07], [1.03, 7.82, 19.38], [1.03, 10.39, 20.7], [-1.52, 9.72, 22.01], [1.02, 9.05, 23.32], [1.02, 11.62, 24.63], [-1.52, 10.96, 25.94], [1.03, 10.28, 27.27], [-0.19, 5.76, 2.75], [-0.18, 3.18, 4.07], [-0.18, 0.61, 5.38], [-0.18, 4.51, 6.68], [-0.18, 1.94, 8.0], [-0.18, 5.85, 9.29], [-0.19, 3.28, 10.61], [-0.18, 0.7, 11.91], [0.0, 2.02, 14.67], [0.21, 4.88, 14.72], [0.19, 0.73, 17.44], [0.19, 3.3, 18.74], [0.18, 5.87, 20.04], [0.18, 1.96, 21.36], [0.18, 4.53, 22.66], [0.18, 0.62, 23.97], [0.18, 3.19, 25.28], [0.19, 5.76, 26.6], [-2.73, 8.99, 2.75], [-2.72, 6.42, 4.07], [-2.72, 3.85, 5.38], [-2.72, 7.75, 6.69], [-2.72, 5.18, 7.99], [-2.72, 9.09, 9.31], [-2.73, 6.51, 10.6], [-2.72, 3.94, 11.93], [-2.71, 7.86, 13.13], [-2.59, 5.32, 14.66], [-2.34, 7.92, 16.19], [-2.35, 3.98, 17.41], [-2.36, 6.53, 18.74], [-2.36, 9.1, 20.04], [-2.36, 5.2, 21.35], [-2.37, 7.77, 22.66], [-2.37, 3.86, 23.97], [-2.36, 6.43, 25.28], [-2.36, 9.0, 26.6], [2.36, 8.99, 2.75], [2.36, 6.42, 4.07], [2.37, 3.85, 5.38], [2.37, 7.75, 6.69], [2.36, 5.18, 8.0], [2.36, 9.08, 9.31], [2.36, 6.51, 10.61], [2.35, 3.94, 11.95], [2.33, 7.86, 13.2], [2.72, 5.34, 14.77], [2.75, 7.94, 16.23], [2.7, 3.98, 17.41], [2.73, 6.54, 18.74], [2.72, 9.11, 20.05], [2.72, 5.2, 21.35], [2.72, 7.77, 22.66], [2.72, 3.86, 23.97], [2.72, 6.43, 25.28], [2.73, 9.0, 26.6], [-0.19, 12.23, 2.75], [-0.18, 9.66, 4.07], [-0.18, 7.08, 5.38], [-0.18, 10.99, 6.68], [-0.18, 8.42, 8.0], [-0.18, 12.32, 9.3], [-0.18, 9.75, 10.61], [-0.19, 7.19, 11.92], [-0.17, 11.13, 13.14], [-0.02, 8.54, 14.65], [0.19, 11.16, 16.2], [0.2, 7.2, 17.39], [0.18, 9.77, 18.74], [0.18, 12.34, 20.05], [0.18, 8.43, 21.35], [0.18, 11.0, 22.66], [0.18, 7.1, 23.97], [0.18, 9.66, 25.28], [0.19, 12.23, 26.6]]}, "run_times": ["search for forms and paths on the learned potential PET-MAD (175 atoms): 1,041 s on 16 vCPUs (AMD EPYC).", "r²SCAN relaxations of forms, paths and saddles in the DFT code, in which at least one calculation stopped for want of memory, 7 runs: 510 to 1,182 s each on 8 vCPUs (AMD EPYC, AMD EPYC 9755, Intel Xeon).", "r²SCAN relaxations of forms, paths and saddles in the DFT code, 7 runs (175 atoms): 1,954 to 8,785 s each on 16 vCPUs (AMD EPYC, AMD EPYC 9755, Intel Xeon, Intel Xeon 6975P-C, Intel Xeon Platinum 8488C).", "search for forms and paths on the learned potential PET-MAD, 5 runs (127 to 175 atoms): 2 to 170 s each on 8 vCPUs (AMD EPYC, Intel Xeon).", "r²SCAN single point, with a search for lower electronic states, in the DFT code, 10 runs (127 to 175 atoms): 55 to 80 s each on one H100.", "PBEsol stresses of the perfect crystal, for its lattice, in the DFT code (2 atoms): 7 s on 16 vCPUs (AMD EPYC).", "PBEsol single point, with a search for lower electronic states, in the DFT code, 4 runs (175 atoms): 29 to 39 s each on one H100.", "RPBE stresses of the perfect crystal, for its lattice, in the DFT code (2 atoms): 10 s on 16 vCPUs (AMD EPYC).", "RPBE single point, with a search for lower electronic states, in the DFT code, 4 runs (175 atoms): 32 to 38 s each on one H100.", "r²SCAN single point, with a search for lower electronic states, in the DFT code, 4 runs (127 to 176 atoms): 468 to 1,154 s each on 16 vCPUs (AMD EPYC, Intel Xeon).", "PBEsol single point, with a search for lower electronic states, in the DFT code, 4 runs (127 to 176 atoms): 308 to 2,085 s each on 16 vCPUs (AMD EPYC, AMD EPYC 9755, Intel Xeon).", "RPBE single point, with a search for lower electronic states, in the DFT code, 4 runs (127 to 176 atoms): 261 to 969 s each on 16 vCPUs (AMD EPYC, Intel Xeon, Intel Xeon 6975P-C).", "r²SCAN relaxations of forms, paths and saddles in the DFT code, 3 runs (127 atoms): 1,222 to 2,364 s each on 8 vCPUs (AMD EPYC, AMD EPYC 9755, Intel Xeon)."]}